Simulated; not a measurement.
{"material": "Fm-3m ThP(100) on I-42m Cu₂WS₄(001)", "family": "metals on semiconductors and insulators", "design": {"substrate": "Cu2WS4", "film": "ThP", "fit": 1}, "method": "One abrupt interface between two stoichiometric slabs in vacuum, at 0 K, with the film strained to the substrate. Indices are on the axes of each space group's standard setting. Each crystal was relaxed beforehand in r²SCAN+rVV10 in VASP. The learned potential PET-MAD ranked its faces and endings, and with D3 chose the arrangement, and but for magnetic metals and some other magnets set the film's thinning and inner displacements and each slab's far face, which DFT holds as they are. r²SCAN+rVV10 in our DFT code (PAW, 480 eV, dipole correction) relaxed up to 6 Å on each side of the interface, and the same atoms of each slab alone, for up to three pairs of endings. The values are those of the pair with the highest work of separation less the cost of its two cuts, which is the potential's less what the bare slabs gain in DFT. Band edges are those of the unstrained bulk crystals in HSE06, plus any spin–orbit shift from r²SCAN in VASP, lined up by the atoms' potentials in each slab's middle, and followed to the interface along any field there.", "check_against_measurements": {"summary": "The barriers were compared with published measurements on 249 pairs, whatever face was measured and with a pair's two barriers related by its measured gap, and were 0.45 eV off for electrons and 0.53 for holes (root mean square), with the largest misses on wide gaps. Their differences between two substrates under one metal beat predicting none, though for electrons only narrowly without the gaps of over 5 eV, but those between two metals on one substrate didn't: they were 0.44 eV off against 0.38, though 70% of those measured at 0.2 eV or more had the right sign. The works were compared with those of 62 pairs, mostly from liquid drops on ceramics or glass and then raised by 28% (the median by which the solid metals' calculated surface energies exceed their liquids' measured surface tensions), and were 0.76 J/m² too high on average, most of all on nitrides, SiC and diamond, and their differences were worse than predicting none (1.04 against 0.54 J/m²). The dipole is unchecked. Where two metals' barriers were calculated to differ by 0.65 eV or more, the measured difference was typically a third of that, so a ranking of metals is the calculation's, and may not hold in real contacts. The 25 electron barriers that were calculated at 0.6 eV or less, with 1.5 eV or more for holes, were 0.5 eV too low on average. About a fifth of the library was added after this comparison: most of its magnets, ordered alloys and semimetals, every crystal of over 24 atoms, and those with Pr, Nd or a noble gas. Eleven electron barriers with those metals, seven of them Cr's, were then 0.77 eV off, or 0.43 without Cr on BN, which was 2.2 eV too low. Three more were stopped unfinished.", "properties": {"electron barrier": {"bar": "missed, with an error in a change of substrate of 0.63 eV, against a bar of 0.40 and 1.31 for predicting no change", "least_change_taken_as_resolved": "0.65 eV"}, "hole barrier": {"bar": "missed, with an error in a change of substrate of 0.80 eV, against a bar of 0.40 and 1.71 for predicting no change", "least_change_taken_as_resolved": "0.8 eV"}}, "failed": {"a barrier's change between two metals on one substrate": "an error of 0.44 eV, against a bar of 0.40 and 0.38 for predicting no change", "work of separation": "an error in a change of 1.04 J/m², against a bar of 0.45 and 0.54 for predicting no change"}}, "known_limit": "Against measurements of liquid metals on crystals with a gap, this method's works of separation did worse than predicting no change. They are those of ideal, clean faces, and can be many times the measured ones, above all on diamond, SiC and nitrides. Our DFT code often warns that a k-mesh, which is shifted off Γ, lacks the crystal's symmetry. For 107 bulk crystals with that warning, the HSE06 gaps were within 0.1 eV of VASP's. Its effect on the slabs is untested.", "warnings": ["Nothing tests how far the two crystals would react in time, or whether this interface could be grown. Other faces, endings or oxygen contents can give very different values."], "substrate": {"formula": "Cu2WS4", "space_group": "I-42m", "lattice_lengths_A": [5.397, 5.397, 10.104], "face": "(001)", "cells_in_the_ending": 1, "outer_planes_before_relaxing": "S₂, Cu₂W at 1.3 Å, S₂ at 2.6 Å", "on_the_relaxed_bare_face": "each element's outermost atom lies at a depth of 0.0 Å for S, 1.3 Å for W and 1.3 Å for Cu", "hse06_gap_eV": 2.3, "r2scan_rvv10_gap_without_spin_orbit_coupling_eV": 1.61, "spin_orbit_coupling_included": true, "bare_ionisation_energy_eV": 6.32, "bare_electron_affinity_eV": 4.02}, "film": {"formula": "ThP", "space_group": "Fm-3m", "lattice_lengths_A": [5.854, 5.854, 5.854], "face": "(100)", "cells_in_the_ending": 1, "outer_planes_before_relaxing": "ThP, ThP at 2.9 Å", "on_the_relaxed_bare_face": "each element's outermost atom lies at a depth of 0.0 Å for P and 0.2 Å for Th", "note": "The lattice lengths are the unstrained crystal's, and the bare levels the strained film's.", "bare_work_function_eV": 2.87}, "fit": "8 cells of ThP(100) on 5 of Cu₂WS₄(001), with [010] along [120], in 145.7 Å² and 204 atoms; the film is strained by +3.1% and +3.1% in the plane and −0.7% along its normal", "values": {"electron_barrier_eV": 0.37, "hole_barrier_eV": 1.94, "work_of_separation_J_per_m2": 0.67, "shortest_distance_across_A": 2.87, "interface_dipole_eV": -1.52}, "standard_errors": {}, "definitions": {"electron_barrier_eV": "The substrate's conduction edge less the Fermi level.", "hole_barrier_eV": "The Fermi level less the substrate's valence edge.", "work_of_separation_J_per_m2": "The energy to part the interface into two relaxed slabs, with the film still strained.", "shortest_distance_across_A": "The shortest distance between an atom of the substrate and one of the film.", "interface_dipole_eV": "How far joining raises the film's levels against the substrate's, from where a common vacuum level puts them."}, "search": ["the learned potential PET-MAD, with D3's dispersion, relaxed 32 placings, and has a work of separation of 0.86 J/m² for this one", "Cu₂WS₄ ends, before relaxing and in one cell of its face, in S₂, Cu₂W at 1.3 Å, S₂ at 2.6 Å", "ThP ends, before relaxing and in one cell of its face, in ThP, ThP at 2.9 Å"], "other_endings": [], "bonding": "shortest distance across 2.87 Å (Th–S, the film's atom first); contacts within 1.17 times their covalent radii and 0.7 Å of both atoms' shortest: Th–S 9.6 per nm² at 2.87–3.59 Å, Th–Cu 0.7 per nm² at 3.76 Å", "structure": {"cell_A": [[5.397, 10.795, 0.0], [-10.795, 5.397, 0.0], [0.0, 0.0, 43.2]], "symbols": "S S Cu Cu W S S S S Cu Cu W S S S S Cu Cu W S S S S Cu Cu W S S S S Cu Cu W S S S S Cu Cu W S S S S Cu Cu W S S S S Cu Cu W S S S S Cu Cu W S S S S Cu Cu W S S S S Cu Cu W S S S S Cu Cu W S S S S Cu Cu W S S S S Cu Cu W S S S S Cu Cu W S S S S Cu Cu W S S S S Cu Cu W S S S S Cu Cu W S S S S Cu Cu W S S S S Cu Cu W S S Th P Th P Th P Th P Th P Th P Th P Th P Th P Th P Th P Th P Th P Th P Th P Th P Th P Th P Th P Th P Th P Th P Th P Th P Th P Th P Th P Th P Th P Th P Th P Th P", "substrate_atoms": 140, "positions_from_the_learned_potential_A": [[-1.41, 9.38, 6.99], [-3.99, 6.81, 6.99], [-5.4, 8.09, 8.29], [-2.7, 5.4, 8.29], [-2.7, 8.1, 8.28], [-3.99, 9.38, 9.58], [-1.42, 6.81, 9.58], [-4.11, 6.69, 12.11], [-1.29, 9.51, 12.11], [-2.7, 5.4, 13.4], [-5.4, 8.1, 13.4], [-5.4, 5.4, 13.4], [-1.29, 6.69, 14.68], [-4.11, 9.51, 14.68], [-1.41, 9.38, 17.16], [-3.99, 6.81, 17.16], [-5.4, 8.1, 18.45], [-2.7, 5.4, 18.45], [-2.7, 8.1, 18.45], [-3.99, 9.38, 19.74], [-1.41, 6.81, 19.74], [-4.06, 6.67, 22.16], [-1.23, 9.49, 22.22], [-2.68, 5.43, 23.47], [-5.39, 8.09, 23.33], [-5.37, 5.44, 23.47], [-1.23, 6.71, 24.86], [-4.11, 9.37, 24.74], [-6.81, 3.99, 6.99], [-3.99, 12.2, 6.99], [-5.4, 13.49, 8.29], [-2.7, 10.8, 8.29], [-2.7, 13.49, 8.28], [-3.99, 14.78, 9.58], [-1.42, 12.2, 9.58], [-4.11, 12.08, 12.11], [-6.69, 4.11, 12.11], [-2.7, 10.79, 13.4], [-5.4, 13.49, 13.4], [-5.4, 10.79, 13.4], [-1.29, 12.08, 14.68], [-4.11, 14.9, 14.68], [-6.81, 3.99, 17.16], [-3.99, 12.21, 17.16], [-5.4, 13.49, 18.45], [-2.7, 10.79, 18.45], [-2.7, 13.49, 18.45], [-3.99, 14.78, 19.74], [-1.41, 12.21, 19.74], [-4.16, 11.99, 22.14], [-6.64, 4.2, 22.15], [-2.73, 10.74, 23.4], [-5.32, 13.45, 23.42], [-5.42, 10.74, 23.47], [-1.48, 12.16, 24.72], [-3.91, 14.83, 24.73], [-6.81, 9.38, 6.99], [-9.39, 6.81, 6.99], [0.0, 2.69, 8.29], [-8.1, 5.4, 8.29], [-8.1, 8.1, 8.28], [1.41, 3.98, 9.58], [-6.81, 6.81, 9.58], [-9.51, 6.69, 12.11], [-6.69, 9.51, 12.11], [-8.1, 5.4, 13.4], [-0.0, 2.7, 13.4], [0.0, 0.0, 13.4], [-6.69, 6.69, 14.68], [1.29, 4.11, 14.68], [-6.81, 9.38, 17.16], [-9.38, 6.81, 17.16], [-0.0, 2.7, 18.45], [-8.1, 5.4, 18.45], [-8.1, 8.1, 18.45], [1.41, 3.99, 19.74], [-6.81, 6.81, 19.74], [-9.55, 6.71, 22.22], [-6.73, 9.51, 22.17], [-8.05, 5.45, 23.41], [-0.06, 2.67, 23.51], [-5.33, 16.12, 23.51], [-6.67, 6.82, 24.74], [1.23, 4.09, 24.87], [3.99, 9.38, 6.99], [1.41, 6.81, 6.99], [0.0, 8.09, 8.29], [2.7, 5.4, 8.29], [2.7, 8.1, 8.28], [1.41, 9.38, 9.58], [-6.81, 12.2, 9.58], [1.29, 6.69, 12.11], [4.11, 9.51, 12.11], [2.7, 5.4, 13.4], [-0.0, 8.1, 13.4], [-0.0, 5.4, 13.4], [-6.69, 12.08, 14.68], [1.29, 9.51, 14.68], [3.99, 9.38, 17.16], [1.41, 6.81, 17.16], [0.0, 8.1, 18.45], [2.7, 5.4, 18.45], [2.7, 8.1, 18.45], [1.41, 9.38, 19.74], [-6.81, 12.21, 19.74], [1.32, 6.69, 22.22], [4.12, 9.48, 22.25], [-8.1, 10.76, 23.47], [0.08, 8.13, 23.51], [0.0, 5.4, 23.47], [-6.72, 12.13, 24.74], [1.21, 9.64, 24.95], [-1.41, 3.99, 6.99], [1.41, 12.2, 6.99], [0.0, 13.49, 8.29], [2.7, 10.8, 8.29], [-2.7, 2.7, 8.28], [-3.99, 3.98, 9.58], [-1.42, 1.41, 9.58], [1.29, 12.08, 12.11], [-1.29, 4.11, 12.11], [2.7, 10.79, 13.4], [-5.4, 2.7, 13.4], [-0.0, 10.79, 13.4], [-1.29, 1.29, 14.68], [-4.11, 4.11, 14.68], [-1.41, 3.99, 17.16], [1.41, 12.21, 17.16], [0.0, 13.49, 18.45], [2.7, 10.79, 18.45], [-2.7, 2.7, 18.45], [-3.99, 3.99, 19.74], [-1.41, 1.41, 19.74], [1.3, 12.1, 22.24], [-1.31, 4.1, 22.23], [2.71, 10.79, 23.52], [-5.46, 2.74, 23.42], [-0.05, 10.87, 23.5], [-1.19, 1.15, 24.96], [-4.06, 4.06, 24.73], [-6.76, 5.38, 35.99], [-9.46, 6.73, 36.21], [-9.46, 6.74, 33.24], [-6.77, 5.39, 33.25], [-6.79, 5.4, 30.38], [-9.48, 6.74, 30.27], [-9.54, 6.7, 27.44], [-6.82, 5.33, 27.52], [-4.06, 10.78, 35.99], [-6.76, 12.13, 36.21], [-6.77, 12.14, 33.24], [-4.07, 10.79, 33.25], [-4.04, 10.78, 30.38], [-6.76, 12.12, 30.37], [-6.75, 12.12, 27.55], [-4.01, 10.85, 27.52], [-0.01, 12.13, 35.99], [-2.71, 13.48, 36.21], [-2.72, 13.49, 33.24], [-0.02, 12.14, 33.25], [-0.02, 12.13, 30.4], [-2.72, 13.49, 30.26], [-2.71, 13.49, 27.34], [0.04, 12.16, 27.54], [-1.36, 2.69, 35.99], [-4.06, 4.04, 36.21], [-4.07, 4.04, 33.24], [-1.37, 2.69, 33.25], [-1.36, 2.7, 30.39], [-4.08, 4.06, 30.37], [-4.09, 4.06, 27.55], [-1.39, 2.8, 27.53], [-2.71, 6.73, 35.99], [-5.41, 8.08, 36.21], [-5.42, 8.09, 33.24], [-2.72, 6.74, 33.25], [-2.72, 6.77, 30.38], [-5.42, 8.09, 30.24], [-5.41, 8.09, 27.28], [-2.79, 6.78, 27.51], [1.34, 8.08, 35.99], [-1.36, 9.43, 36.21], [-1.37, 9.44, 33.24], [1.33, 8.09, 33.25], [1.33, 8.09, 30.39], [-1.35, 9.44, 30.27], [-1.31, 9.47, 27.45], [1.35, 7.99, 27.53], [-5.41, 14.83, 35.99], [2.69, 10.78, 36.21], [2.68, 10.79, 33.24], [-5.42, 14.84, 33.25], [-5.41, 14.84, 30.4], [2.68, 10.79, 30.26], [2.68, 10.79, 27.32], [-5.48, 14.81, 27.54], [-8.11, 9.43, 35.99], [-0.01, 5.38, 36.21], [-0.02, 5.39, 33.24], [-8.12, 9.44, 33.25], [-8.12, 9.41, 30.38], [-0.02, 5.39, 30.23], [-0.02, 5.4, 27.2], [-8.03, 9.4, 27.52]], "relaxed_positions_A": [[-1.41, 9.38, 6.99], [-3.99, 6.81, 6.99], [-5.4, 8.09, 8.29], [-2.7, 5.4, 8.29], [-2.7, 8.1, 8.28], [-3.99, 9.38, 9.58], [-1.42, 6.81, 9.58], [-4.11, 6.69, 12.11], [-1.29, 9.51, 12.11], [-2.7, 5.4, 13.4], [-5.4, 8.1, 13.4], [-5.4, 5.4, 13.4], [-1.29, 6.69, 14.68], [-4.11, 9.51, 14.68], [-1.41, 9.38, 17.16], [-3.99, 6.81, 17.16], [-5.4, 8.1, 18.45], [-2.7, 5.4, 18.45], [-2.7, 8.1, 18.45], [-3.99, 9.38, 19.74], [-1.41, 6.81, 19.74], [-4.03, 6.67, 22.1], [-1.25, 9.46, 22.22], [-2.67, 5.48, 23.51], [-5.4, 8.1, 23.25], [-5.37, 5.44, 23.41], [-1.21, 6.73, 24.91], [-4.17, 9.36, 24.71], [-6.81, 3.99, 6.99], [-3.99, 12.2, 6.99], [-5.4, 13.49, 8.29], [-2.7, 10.8, 8.29], [-2.7, 13.49, 8.28], [-3.99, 14.78, 9.58], [-1.42, 12.2, 9.58], [-4.11, 12.08, 12.11], [-6.69, 4.11, 12.11], [-2.7, 10.79, 13.4], [-5.4, 13.49, 13.4], [-5.4, 10.79, 13.4], [-1.29, 12.08, 14.68], [-4.11, 14.9, 14.68], [-6.81, 3.99, 17.16], [-3.99, 12.21, 17.16], [-5.4, 13.49, 18.45], [-2.7, 10.79, 18.45], [-2.7, 13.49, 18.45], [-3.99, 14.78, 19.74], [-1.41, 12.21, 19.74], [-4.09, 12.08, 22.21], [-6.7, 4.11, 22.21], [-2.73, 10.71, 23.46], [-5.28, 13.46, 23.58], [-5.43, 10.75, 23.41], [-1.48, 12.05, 24.85], [-3.92, 14.94, 24.86], [-6.81, 9.38, 6.99], [-9.39, 6.81, 6.99], [0.0, 2.69, 8.29], [-8.1, 5.4, 8.29], [-8.1, 8.1, 8.28], [1.41, 3.98, 9.58], [-6.81, 6.81, 9.58], [-9.51, 6.69, 12.11], [-6.69, 9.51, 12.11], [-8.1, 5.4, 13.4], [0.0, 2.7, 13.4], [0.0, 0.0, 13.4], [-6.69, 6.69, 14.68], [1.29, 4.11, 14.68], [-6.81, 9.38, 17.16], [-9.38, 6.81, 17.16], [0.0, 2.7, 18.45], [-8.1, 5.4, 18.45], [-8.1, 8.1, 18.45], [1.41, 3.99, 19.74], [-6.81, 6.81, 19.74], [-9.54, 6.73, 22.22], [-6.77, 9.52, 22.11], [-8.06, 5.48, 23.47], [-0.07, 2.66, 23.57], [-5.34, 16.13, 23.49], [-6.63, 6.83, 24.71], [1.2, 4.06, 24.92], [3.99, 9.38, 6.99], [1.41, 6.81, 6.99], [0.0, 8.09, 8.29], [2.7, 5.4, 8.29], [2.7, 8.1, 8.28], [1.41, 9.38, 9.58], [-6.81, 12.2, 9.58], [1.29, 6.69, 12.11], [4.11, 9.51, 12.11], [2.7, 5.4, 13.4], [0.0, 8.1, 13.4], [0.0, 5.4, 13.4], [-6.69, 12.08, 14.68], [1.29, 9.51, 14.68], [3.99, 9.38, 17.16], [1.41, 6.81, 17.16], [0.0, 8.1, 18.45], [2.7, 5.4, 18.45], [2.7, 8.1, 18.45], [1.41, 9.38, 19.74], [-6.81, 12.21, 19.74], [1.32, 6.72, 22.25], [4.05, 9.43, 22.35], [-8.13, 10.71, 23.51], [0.06, 8.13, 23.57], [-0.0, 5.4, 23.46], [-6.74, 12.07, 24.74], [1.16, 9.65, 25.01], [-1.41, 3.99, 6.99], [1.41, 12.2, 6.99], [0.0, 13.49, 8.29], [2.7, 10.8, 8.29], [-2.7, 2.7, 8.28], [-3.99, 3.98, 9.58], [-1.42, 1.41, 9.58], [1.29, 12.08, 12.11], [-1.29, 4.11, 12.11], [2.7, 10.79, 13.4], [-5.4, 2.7, 13.4], [0.0, 10.79, 13.4], [-1.29, 1.29, 14.68], [-4.11, 4.11, 14.68], [-1.41, 3.99, 17.16], [1.41, 12.21, 17.16], [0.0, 13.49, 18.45], [2.7, 10.79, 18.45], [-2.7, 2.7, 18.45], [-3.99, 3.99, 19.74], [-1.41, 1.41, 19.74], [1.35, 12.16, 22.35], [-1.32, 4.07, 22.25], [2.7, 10.8, 23.65], [-5.51, 2.73, 23.58], [-0.05, 10.86, 23.49], [-1.15, 1.14, 25.03], [-4.06, 4.12, 24.73], [-6.76, 5.39, 36.02], [-9.46, 6.74, 36.24], [-9.46, 6.74, 33.28], [-6.77, 5.39, 33.28], [-6.79, 5.41, 30.43], [-9.48, 6.74, 30.22], [-9.56, 6.69, 27.35], [-6.83, 5.35, 27.56], [-4.06, 10.79, 36.02], [-6.76, 12.14, 36.24], [-6.77, 12.14, 33.28], [-4.07, 10.79, 33.28], [-4.04, 10.78, 30.43], [-6.76, 12.12, 30.41], [-6.74, 12.12, 27.6], [-4.01, 10.84, 27.56], [-0.01, 12.14, 36.02], [-2.71, 13.49, 36.24], [-2.72, 13.49, 33.28], [-0.02, 12.14, 33.28], [-0.02, 12.15, 30.44], [-2.72, 13.49, 30.28], [-2.72, 13.49, 27.38], [0.07, 12.19, 27.61], [-1.36, 2.69, 36.02], [-4.06, 4.04, 36.24], [-4.07, 4.05, 33.28], [-1.37, 2.7, 33.28], [-1.37, 2.71, 30.43], [-4.07, 4.07, 30.4], [-4.1, 4.07, 27.6], [-1.41, 2.8, 27.59], [-2.71, 6.74, 36.02], [-5.41, 8.09, 36.24], [-5.42, 8.09, 33.28], [-2.72, 6.74, 33.28], [-2.71, 6.76, 30.43], [-5.42, 8.09, 30.29], [-5.42, 8.09, 27.4], [-2.8, 6.8, 27.57], [1.34, 8.09, 36.02], [-1.36, 9.44, 36.24], [-1.37, 9.44, 33.28], [1.33, 8.09, 33.28], [1.33, 8.08, 30.44], [-1.35, 9.45, 30.23], [-1.28, 9.49, 27.36], [1.37, 8.0, 27.59], [-5.41, 14.84, 36.02], [2.69, 10.79, 36.24], [2.68, 10.79, 33.28], [-5.42, 14.84, 33.28], [-5.41, 14.84, 30.44], [2.68, 10.79, 30.3], [2.68, 10.8, 27.41], [-5.51, 14.8, 27.61], [-8.11, 9.44, 36.02], [-0.01, 5.39, 36.24], [-0.02, 5.4, 33.28], [-8.12, 9.44, 33.28], [-8.12, 9.42, 30.43], [-0.02, 5.4, 30.25], [-0.02, 5.4, 27.26], [-8.03, 9.39, 27.58]], "largest_force_eV_per_A": 0.062}, "run_times": ["structure search with the learned potential PET-MAD and D3 (204 atoms): 306 s on 16 vCPUs (AMD EPYC).", "r²SCAN+rVV10 potentials and edges of a bulk crystal in our DFT code (7 atoms): 9 s on 16 vCPUs (AMD EPYC).", "HSE06 band edges of a bulk crystal in our DFT code (7 atoms): 12 s on 16 vCPUs (AMD EPYC).", "r²SCAN+rVV10 relaxation of a slab in our DFT code, 3 runs (64 to 204 atoms): 99 to 1,771 s each on 16 vCPUs (AMD EPYC, Intel Xeon).", "r²SCAN+rVV10 single point of a slab in our DFT code, 2 runs (140 to 204 atoms): 186 to 313 s each on 60 vCPUs (AMD EPYC, Intel Xeon).", "r²SCAN+rVV10 single point of a slab in our DFT code (64 atoms): 124 s on 16 vCPUs (Intel Xeon)."]}